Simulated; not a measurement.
{"material": "Fm-3m NaF(100) on Pbcn AlTaO₄(010)", "family": "junctions of semiconductors and insulators", "design": {"substrate": "AlTaO4", "film": "NaF", "fit": 1}, "method": "One abrupt interface between two stoichiometric slabs in vacuum, at 0 K, with the film strained to the substrate. Indices are on the axes of each space group's standard setting. Each crystal was relaxed beforehand in r²SCAN+rVV10 in VASP. The learned potential PET-MAD ranked its faces and endings, and with D3 chose the arrangement, and but for magnetic metals and some other magnets set the film's thinning and inner displacements and each slab's far face, which DFT holds as they are. r²SCAN+rVV10 in our DFT code (PAW, 480 eV, dipole correction) relaxed up to 6 Å on each side of the interface, and the same atoms of each slab alone, for up to three pairs of endings. The values are those of the pair with the highest work of separation less the cost of its two cuts, which is the potential's less what the bare slabs gain in DFT. Band edges are those of the unstrained bulk crystals in HSE06, plus any spin–orbit shift from r²SCAN in VASP, lined up by the atoms' potentials in each slab's middle, and followed to the interface along any field there.", "check_against_measurements": {"summary": "The valence offsets were compared with published measurements on 103 pairs, whatever face was measured, and the conduction offsets on 40, many of them derived from measured gaps. They were 0.91 and 0.93 eV off (root mean square). Half of the valence offsets were within 0.38 eV, but 19 missed by over 1 eV, and the worst by 3.9 eV. Sorted afterwards, those with a face that is said to be made neutral by a partly filled plane, or with a warning of a field, did no better than predicting no change, and those with a gap of over 6 eV were about 1.2 eV off. The work and the dipole are unchecked. About a fifth of the library was added after this comparison: most of its magnets, ordered alloys and semimetals, every crystal of over 24 atoms, and those with Pr, Nd or a noble gas.", "properties": {"valence offset": {"bar": "missed, with a mean error in a change of 0.92 eV, against a bar of 0.35 and 1.76 for predicting no change", "least_change_taken_as_resolved": "0.95 eV"}, "conduction offset": {"bar": "missed, with a mean error in a change of 0.70 eV, against a bar of 0.35 and 1.42 for predicting no change", "least_change_taken_as_resolved": "0.95 eV"}}}, "known_limit": "Our DFT code often warns that a k-mesh, which is shifted off Γ, lacks the crystal's symmetry. For 107 bulk crystals with that warning, the HSE06 gaps were within 0.1 eV of VASP's. Its effect on the slabs is untested.", "warnings": ["Nothing tests how far the two crystals would react in time, or whether this interface could be grown. Other faces, endings or oxygen contents can give very different values."], "substrate": {"formula": "AlTaO4", "space_group": "Pbcn", "lattice_lengths_A": [4.462, 11.259, 4.749], "face": "(010)", "cells_in_the_ending": 1, "outer_planes_before_relaxing": "AlO₂, TaO₂ at 1.4 Å, TaO₂ at 2.9 Å", "on_the_relaxed_bare_face": "each element's outermost atom lies at a depth of 0.0 Å for O, 0.4 Å for Al and 1.2 Å for Ta", "hse06_gap_eV": 4.98, "r2scan_rvv10_gap_without_spin_orbit_coupling_eV": 3.94, "spin_orbit_coupling_included": true, "bare_ionisation_energy_eV": 7.74, "bare_electron_affinity_eV": 2.75}, "film": {"formula": "NaF", "space_group": "Fm-3m", "lattice_lengths_A": [4.546, 4.546, 4.546], "face": "(100)", "cells_in_the_ending": 1, "outer_planes_before_relaxing": "NaF, NaF at 2.3 Å", "on_the_relaxed_bare_face": "each element's outermost atom lies at a depth of 0.0 Å for F and 0.0 Å for Na", "note": "The lattice lengths are the unstrained crystal's, and the bare levels the strained film's.", "hse06_gap_eV": 8.84, "r2scan_rvv10_gap_without_spin_orbit_coupling_eV": 7.39, "spin_orbit_coupling_included": false, "bare_ionisation_energy_eV": 8.35, "bare_electron_affinity_eV": -0.48}, "fit": "2 cells of NaF(100) on 1 of AlTaO₄(010), with [010] along [100], in 21.2 Å² and 80 atoms; the film is strained by +4.5% and −1.8% in the plane and −0.1% along its normal", "values": {"valence_offset_eV": -3.24, "conduction_offset_eV": 0.61, "work_of_separation_J_per_m2": 1.11, "shortest_distance_across_A": 1.9, "interface_dipole_eV": -2.62, "alignment": "straddling (type I), with the lower conduction edge in AlTaO₄ and the higher valence edge in AlTaO₄"}, "standard_errors": {}, "definitions": {"valence_offset_eV": "The film's valence edge less the substrate's.", "conduction_offset_eV": "The film's conduction edge less the substrate's.", "work_of_separation_J_per_m2": "The energy to part the interface into two relaxed slabs, with the film still strained.", "shortest_distance_across_A": "The shortest distance between an atom of the substrate and one of the film.", "interface_dipole_eV": "How far joining raises the film's levels against the substrate's, from where a common vacuum level puts them."}, "search": ["the learned potential PET-MAD, with D3's dispersion, relaxed 32 placings, and has a work of separation of 1.28 J/m² for this one", "AlTaO₄ ends, before relaxing and in one cell of its face, in AlO₂, TaO₂ at 1.4 Å, TaO₂ at 2.9 Å", "NaF ends, before relaxing and in one cell of its face, in NaF, NaF at 2.3 Å"], "other_endings": [], "bonding": "shortest distance across 1.90 Å (F–Al, the film's atom first); contacts within 1.17 times their covalent radii and 0.7 Å of both atoms' shortest: F–Al 4.7 per nm² at 1.90 Å, Na–O 9.4 per nm² at 2.30–2.38 Å", "structure": {"cell_A": [[4.462, 0.0, 0.0], [0.0, 4.749, 0.0], [0.0, 0.0, 53.76]], "symbols": "O O Al Ta O O O O Ta Al O O O O Al Ta O O O O Ta Al O O O O Al Ta O O O O Ta Al O O O O Al Ta O O O O Ta Al O O Na F Na F Na F Na F Na F Na F Na F Na F Na F Na F Na F Na F Na F Na F Na F Na F", "substrate_atoms": 48, "positions_from_the_learned_potential_A": [[1.18, 4.62, 7.12], [3.28, 2.5, 7.12], [0.0, 1.19, 7.48], [2.23, 3.56, 8.3], [0.96, 2.09, 8.66], [3.5, 0.29, 8.66], [1.24, 4.4, 10.04], [3.22, 2.72, 10.04], [4.46, 1.19, 10.34], [2.23, 3.56, 11.41], [1.19, 2.02, 11.55], [3.27, 0.36, 11.55], [3.27, 2.74, 12.83], [1.19, 4.39, 12.83], [2.23, 1.19, 12.92], [0.0, 3.56, 14.08], [3.24, 0.39, 14.29], [1.22, 1.99, 14.29], [3.45, 2.76, 15.71], [1.01, 4.36, 15.71], [2.23, 1.19, 15.92], [0.0, 3.56, 17.08], [3.42, 0.36, 17.17], [1.04, 2.01, 17.17], [1.04, 4.39, 18.46], [3.42, 2.74, 18.46], [0.0, 1.19, 18.54], [2.23, 3.56, 19.71], [1.01, 1.99, 19.92], [3.45, 0.39, 19.92], [1.22, 4.36, 21.34], [3.24, 2.76, 21.34], [0.0, 1.19, 21.55], [2.23, 3.56, 22.71], [1.19, 2.01, 22.8], [3.27, 0.36, 22.8], [3.28, 2.74, 24.09], [1.19, 4.38, 24.09], [2.23, 1.19, 24.2], [4.46, 3.56, 25.32], [3.23, 0.36, 25.56], [1.23, 2.01, 25.56], [3.51, 2.68, 26.97], [0.94, 4.43, 27.01], [2.21, 1.18, 27.25], [4.41, 3.52, 28.26], [3.3, 0.22, 28.44], [1.25, 2.25, 28.46], [4.07, 3.19, 46.61], [4.07, 0.81, 46.64], [4.08, 0.82, 44.34], [4.08, 3.19, 44.33], [4.07, 3.19, 42.05], [1.84, 3.19, 42.05], [4.07, 0.82, 39.78], [4.07, 3.19, 39.78], [4.07, 3.19, 37.51], [1.84, 3.19, 37.51], [4.07, 0.82, 35.25], [4.08, 3.2, 35.22], [4.08, 3.21, 32.98], [4.06, 0.84, 32.92], [4.03, 0.87, 30.52], [4.1, 3.24, 30.1], [1.84, 0.82, 46.61], [1.84, 3.19, 46.64], [1.85, 3.2, 44.34], [1.85, 0.82, 44.33], [1.84, 0.82, 42.05], [4.07, 0.82, 42.05], [1.84, 3.19, 39.78], [1.84, 0.82, 39.78], [1.84, 0.82, 37.51], [4.07, 0.82, 37.51], [1.85, 3.18, 35.24], [1.84, 0.81, 35.24], [1.83, 0.8, 33.0], [1.85, 3.16, 32.9], [1.89, 3.11, 30.58], [1.79, 0.72, 30.87]], "relaxed_positions_A": [[1.18, 4.62, 7.12], [3.28, 2.5, 7.12], [0.0, 1.19, 7.48], [2.23, 3.56, 8.3], [0.96, 2.09, 8.66], [3.5, 0.29, 8.66], [1.24, 4.4, 10.04], [3.22, 2.72, 10.04], [4.46, 1.19, 10.34], [2.23, 3.56, 11.41], [1.19, 2.02, 11.55], [3.27, 0.36, 11.55], [3.27, 2.74, 12.83], [1.19, 4.39, 12.83], [2.23, 1.19, 12.92], [0.0, 3.56, 14.08], [3.24, 0.39, 14.29], [1.22, 1.99, 14.29], [3.45, 2.76, 15.71], [1.01, 4.36, 15.71], [2.23, 1.19, 15.92], [0.0, 3.56, 17.08], [3.42, 0.36, 17.17], [1.04, 2.01, 17.17], [1.04, 4.39, 18.46], [3.42, 2.74, 18.46], [0.0, 1.19, 18.54], [2.23, 3.56, 19.71], [1.01, 1.99, 19.92], [3.45, 0.39, 19.92], [1.22, 4.36, 21.34], [3.24, 2.76, 21.34], [0.0, 1.19, 21.55], [2.23, 3.56, 22.71], [1.19, 2.01, 22.8], [3.27, 0.36, 22.8], [3.27, 2.73, 24.08], [1.19, 4.39, 24.09], [2.23, 1.19, 24.2], [4.46, 3.56, 25.32], [3.22, 0.36, 25.56], [1.23, 2.01, 25.56], [3.5, 2.68, 26.97], [0.94, 4.42, 27.0], [2.21, 1.17, 27.25], [4.41, 3.52, 28.25], [3.29, 0.2, 28.44], [1.24, 2.24, 28.47], [4.09, 3.21, 46.6], [4.09, 0.83, 46.64], [4.09, 0.84, 44.34], [4.1, 3.21, 44.33], [4.09, 3.21, 42.05], [1.86, 3.21, 42.05], [4.09, 0.83, 39.78], [4.09, 3.21, 39.78], [4.09, 3.21, 37.51], [1.86, 3.21, 37.51], [4.09, 0.84, 35.23], [4.09, 3.21, 35.22], [4.1, 3.23, 32.95], [4.08, 0.86, 32.94], [4.08, 0.91, 30.49], [4.13, 3.26, 30.12], [1.86, 0.83, 46.6], [1.86, 3.2, 46.64], [1.86, 3.21, 44.34], [1.86, 0.83, 44.33], [1.86, 0.83, 42.05], [4.09, 0.83, 42.05], [1.86, 3.21, 39.78], [1.86, 0.83, 39.78], [1.86, 0.83, 37.51], [4.09, 0.83, 37.51], [1.86, 3.2, 35.23], [1.86, 0.83, 35.25], [1.85, 0.82, 33.0], [1.87, 3.18, 32.91], [1.91, 3.15, 30.56], [1.82, 0.74, 30.87]], "largest_force_eV_per_A": 0.059}, "run_times": ["structure search with the learned potential PET-MAD and D3 (80 atoms): 116 s on 16 vCPUs (AMD EPYC).", "r²SCAN+rVV10 potentials and edges of a bulk crystal in our DFT code, 2 runs (2 to 24 atoms): 4 to 7 s each on 16 vCPUs (AMD EPYC).", "HSE06 band edges of a bulk crystal in our DFT code (24 atoms): 12 s on 60 vCPUs (AMD EPYC).", "HSE06 band edges of a bulk crystal in our DFT code (2 atoms): 6 s on 16 vCPUs (AMD EPYC).", "r²SCAN+rVV10 relaxation of a slab in our DFT code, 3 runs (32 to 80 atoms): 31 to 225 s each on 16 vCPUs (AMD EPYC).", "r²SCAN+rVV10 single point of a slab in our DFT code, 3 runs (32 to 80 atoms): 20 to 81 s each on 16 vCPUs (AMD EPYC)."]}